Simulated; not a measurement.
{"film": "amorphous In–Ga–Zn oxide (In:Ga:Zn = 2:1:3)", "defect": "a doubly ionised oxygen vacancy", "series": "Oxygen vacancies in whole cells of amorphous In–Ga–Zn oxides, from film to film", "method": "Plane-wave PAW DFT in our DFT code, at the one k-point (¼, ¼, ¼) and at the film's own fixed lattice. r²SCAN found the structures, with the middle of a smooth cutoff at 330 eV in the searches and then at 540 eV. HSE06, DD-PBE0 and HISS are single points at those structures, at 510 eV. DD-PBE0 has 1/ε∞ = 0.26 of exact exchange, by the film's calculated ε∞, and HISS is a double range-separated hybrid. An even number of electrons was relaxed without spin, and then tested for a lower magnetic state in r²SCAN, but not in the hybrids. \"HSE06, relaxed\" has each structure converged again in HSE06. The search alone was at the k-point (½, ½, ½). A site is named by the metals about its O in the perfect film. A vacancy's site is the O's place that is left over when all O are matched to those by the least movement. The vacancy was relaxed at every O, and again with each near O halfway into it. Further starts came from a learned potential, which relaxed nine hard shakes at every O, and annealed the 16 lowest sites for 16 ps at up to 900 K. The neutral vacancy was relaxed at every O and about the lowest ionised forms, with metals drawn together, but had no anneal of its own, which may raise the level. A neutral form counts only if it keeps its electrons, though one that gives them to the conduction band may lie lower. A minimum or a hop wasn't kept if its atoms that move over 0.5 Å (16 or more, for a neutral form) form a chain across the cell, and so join their own images. A glass can relax for good when it's disturbed. So at low or limiting minima the defect was undone and the film relaxed, and any gain of over 0.05 eV was added back there, and at each minimum that is nearer to that film than to the first. That test can miss a gain, so a low site may still owe some of its depth to one. It can also find a gain that a form hadn't taken, which puts that form too high. A vacancy's O was put back in its own place and in other holes, 24 of them for the lowest sites. Hops between those minima were then tried in rounds, the likeliest to carry the flow first, by nudged elastic bands, and each saddle was converged and relaxed down both sides. It gets the lesser of their gains, and lies no lower than either. A converged elastic band also joins its own ends, at its top, and a low one that failed to was run longer, with twice the images. A band can step over a narrow saddle or a gain, or pass through a minimum or a hop that spans the cell, and so may join its ends too low. A minimum's chain across the cell was counted from the first film. But once the search had ended, up to two refused minima of charge +2 were tested further, if they lay over 0.05 eV under the lowest and had no chain as counted from a film that had relaxed for good. Each was kept if it stayed that low after more tests for a gain, and also after allowing for its change against plain vacancies in a cell four times as large. A gain that those tests found was also added back at any kept minimum that is nearer to its film than to every earlier one. The long-range barrier is the top of the lowest way that was found from a site to its own periodic image, over the cell's lowest site, without the zero-point energy. The diffusivity D is that of one defect in equilibrium on the whole periodic network, as the mean of three axes. The search aims at the lowest way in any direction, so D is often that of one channel, which repeats from cell to cell. Rates are from harmonic transition-state theory with quantum modes and no thermal expansion, times Skodje and Truhlar's tunnelling factor for a parabolic barrier. A prefactor is one saddle's rate divided by exp(−barrier/kT), so it includes the zero-point energy, which the barrier leaves out. Every method's rate has r²SCAN's prefactor, in which any other mode within 15 cm⁻¹ of zero counts as 15. The modes are the whole cell's, at the search's settings. A site's share of the time includes its vibrations' free energy, and a rate from the lowest site counts only for that site's share. Only the sites and saddles that matter most were converged at 540 eV, and have their own hybrids and modes. The rest keep the search's energies, moved as those moved on average, though a hybrid can reorder them by a few tenths of an eV. A linear fit of ours, of the hybrids' energies to interatomic distances, then picked any further minima of charge +2 that a hybrid might put under the lowest, and up to three of those were converged too. One was passed over if it lay in another relaxed film, or if its own or a neighbour's undoing showed a gain in r²SCAN, or by that fit one of over half its depth in a hybrid. No value is the fit's. It also picked saddles to converge, where their assumed heights made a hybrid's way across seem too low or too high. A step's free energy is never taken as lower than that of either end. Where unconverged minima more than halved D in that way, the weightiest were converged too. A missed hop would make D too low, and a missed deeper site too high. A real film also has rarer and deeper sites than one cell, and other defects that trap, so fewer defects should move more slowly there. A formation energy has the Fermi level at the same method's conduction edge, with the atoms at rest, counts O from ½O₂ and H from ½H₂, and has Kumagai and Oba's correction for a charge's images, as the mean over the cell's converged structures at that charge. The level is the Fermi level at which the lowest forms that were found at the two charges tie, wherever they lie in the cell. It's counted from that edge, so one in the gap is negative. D is the vacancy's, as the net flow of O that it carries, and not a tracer's. D at the edge is for the Fermi level at the conduction edge, if the ionised vacancy freely becomes the cell's lowest neutral one, which is assumed not to move. That one's hops would raise it, and a lower neutral form would lower it. It leaves out the charge +1, and the change in vibrations between those two. In, Ga and Zn count as bonded to O within 2.65, 2.35 and 2.5 Å, and to H within 2.45, 2.2 and 2.25. A bond to O is broken or made if it passes that by 0.15 Å on both sides.", "film's_making": "The film is modelled by 7 cubic, periodic and stoichiometric cells of 162 atoms, with no surface and no hydrogen of their own. A learned potential cooled each from a melt, at 10 K/ps from 1,900 to 700 K, at no pressure. 3 more of this film's cells were dropped for beginning to crystallise. r²SCAN relaxed the cells to zero pressure, though a cube keeps a shear stress of about 1 GPa, and aged them: it put a vacancy (neutral, and +2) or a proton at each O, or a hydride beside each metal atom, relaxed, undid that and relaxed again, and kept any form that was over 0.04 eV lower with no O–O or metal–metal bond. A wider search can still find lower ones. A sputtered or ALD film isn't made so, and its structure may differ.", "known_errors": "An ionised vacancy's change fills much of so small a cell, so one cell's figures are rough. In six cells of different compositions, r²SCAN's search went on with more starts at every O, about 65% more hops and a longer anneal at 1,000 K. That found a lower way across in three, by 0.10 to 0.32 eV, and moved the barrier by 0.13 eV (root mean square; 9%) and D at 300 °C by 0.9 of a decade. In 12 cells the lowest site and the two weightiest saddles were converged again in a cell eight times as large, in r²SCAN at the lower cutoff and with no new search. The heights of 19 saddles moved by 0.27 eV (root mean square; 19% of the mean barrier), and by up to 0.8, while 5 didn't converge. None of those cells was of lowered density. A minimum that is nearer to several relaxed films than to the first takes the greatest of their gains, which may be too much. At the search's own sites every method takes r²SCAN's gain, which the lowest has in about a third of the cells. Some of a site's depth in a hybrid may be a gain of the film's that r²SCAN lacks. The remaining tests were of single hops in such films. At the full cutoff and with opposite finite differences, 12 hops' r²SCAN prefactors moved by 0.08 of a decade (root mean square; 20%), but the harmonic approximation itself wasn't tested. At the same structures, 31 r²SCAN barriers differed in VASP by 0.05 eV (root mean square; 6%). Against the RPA at the same structures, 36 barriers of defects with H were on average 12% lower in r²SCAN, and 7 to 8% in HSE06 and DD-PBE0, while HISS's scattered by 12%. For 24 of bare vacancies, the root mean square difference was 5% in HSE06 and DD-PBE0, 10% in r²SCAN and 14% in HISS.", "lab_check": "We found no measured barrier or rate that is known to be this defect's, so these values are unchecked. Models of films' anneals and transistors' drift that were built on like calculations have missed their tests against measurements.", "cell": {"name": "cell 1", "atoms": "In24 Ga12 Zn36 O90", "side_Å": 12.56, "film's_density_g/cm³": 6.06, "defects_per_cm³": "5e+20"}, "search": "652 relaxations and 630 tried hops gave 545 minima and 321 saddles that were kept. Of those, 7 sites and 8 tops were converged at 540 eV and kept, which in r²SCAN at 300 °C have 94% of the defect's time and 78% of the resistance. The main ones are given.", "lowest_sites": [{"site": "O 99 (InZn3)", "film's_change": {"furthest_move": "Zn by 1.33 Å", "move_over_0.5_Å": "1 Zn, 4 O and 1 In", "bonds_broken": "6 In–O and 1 Zn–O", "bonds_made": "1 Ga–O and 4 Zn–O"}, "over_the_lowest_eV": {"r²SCAN": 0.0, "HSE06": 0.0, "DD-PBE0": 0.0, "HISS": 0.05, "HSE06, relaxed": 0.0}, "share_of_the_defect's_time_in_r²SCAN": {"100 °C": "58%", "400 °C": "22%"}}, {"site": "O 99 (InZn3)", "film's_change": {"furthest_move": "Zn by 1.31 Å", "move_over_0.5_Å": "1 Zn, 5 O and 1 In", "bonds_broken": "5 In–O, 1 Ga–O and 1 Zn–O", "bonds_made": "4 Zn–O"}, "over_the_lowest_eV": {"r²SCAN": 0.03, "HSE06": 0.01, "DD-PBE0": 0.0, "HISS": 0.0, "HSE06, relaxed": 0.01}, "share_of_the_defect's_time_in_r²SCAN": {"100 °C": "18%", "400 °C": "10%"}}, {"site": "O 81 (InZn3)", "film's_change": {"furthest_move": "Zn by 1.25 Å", "move_over_0.5_Å": "2 Zn and 3 O", "bonds_broken": "3 In–O and 1 Zn–O", "bonds_made": "1 Ga–O and 3 Zn–O"}, "over_the_lowest_eV": {"r²SCAN": 0.17, "HSE06": 0.24, "DD-PBE0": 0.25, "HISS": 0.37, "HSE06, relaxed": 0.24}, "share_of_the_defect's_time_in_r²SCAN": {"100 °C": "11%", "400 °C": "33%"}}], "lowest_way_across_in_r²SCAN": {"steps": 6, "sites": "O 99 (InZn3), O 85 (GaZn3), O 99 (InZn3), O 81 (InZn3), O 147 (In2Zn2), O 99 (InZn3)"}, "limiting_steps": [{"step": "O moves into the vacancy", "top": "a saddle", "sites": ["In2Zn2", "InZn3"], "O_moves_Å": 2.09, "film's_change": {"furthest_move": "O by 2.09 Å", "move_over_0.5_Å": "6 O and 1 Zn", "bonds_broken": "4 In–O and 3 Zn–O", "bonds_made": "3 In–O and 3 Zn–O"}, "moving_O's_metals": "In at 2.01 Å (5 O), In at 2.09 Å (5 O), In at 2.31 Å (6 O), Zn at 2.43 Å (5 O)", "atoms_within_3.5_Å_of_the_moving_O_xyz": "O 0.00 0.00 0.00; In 0.61 -1.10 1.57; In 0.29 0.62 -1.97; In -1.82 1.38 0.28; Zn -1.72 -1.70 -0.28; O -0.09 2.47 -0.75; O -0.67 1.54 2.02; In 1.07 2.23 0.98; O -2.34 0.13 -1.30; O -1.67 -1.51 1.82; O 1.70 -0.92 -2.18; O -0.52 -3.05 -1.00; O 2.68 -1.48 1.24; Zn 3.07 -1.21 -0.62", "imaginary_wavenumber_cm⁻¹": 121, "over_the_lowest_site_eV": {"r²SCAN": 1.77, "HSE06": 1.73, "DD-PBE0": 1.73, "HISS": 1.8, "HSE06, relaxed": 1.74}, "prefactor_from_r²SCAN's_lowest_site_THz": {"100 °C": 1.5, "200 °C": 1.7, "300 °C": 1.8, "400 °C": 1.8}, "share_of_the_network's_resistance_in_r²SCAN": {"100 °C": "56%", "400 °C": "18%"}, "sets_the_barrier_in": ["r²SCAN", "HSE06", "DD-PBE0", "HISS", "HSE06, relaxed"]}, {"step": "O moves into the vacancy", "top": "a saddle", "sites": ["In3Ga", "In3Zn"], "O_moves_Å": 2.24, "film's_change": {"furthest_move": "O by 2.24 Å", "move_over_0.5_Å": "8 O and 1 Zn", "bonds_broken": "5 In–O, 1 Ga–O and 3 Zn–O", "bonds_made": "3 In–O, 4 Ga–O and 3 Zn–O"}, "moving_O's_metals": "In at 2.02 Å (5 O), In at 2.02 Å (5 O)", "atoms_within_3.5_Å_of_the_moving_O_xyz": "O 0.00 0.00 0.00; In 1.22 -1.56 0.36; In 0.58 1.79 0.72; O -0.89 -2.46 0.05; Ga -1.93 -1.35 1.17; Ga -1.48 -1.62 -1.62; O -1.67 2.14 0.65; In 0.17 0.60 -2.81; O 0.15 -1.57 -2.47; O -1.94 -0.01 -2.43; O -2.02 -0.01 2.48; O 2.20 0.03 -2.33; O -3.06 -1.01 -0.23; O 2.79 1.64 0.52; O 1.14 1.48 2.76", "imaginary_wavenumber_cm⁻¹": 117, "over_the_lowest_site_eV": {"r²SCAN": 1.91, "HSE06": 1.92, "DD-PBE0": 1.92, "HISS": 1.94, "HSE06, relaxed": 1.92}, "prefactor_from_r²SCAN's_lowest_site_THz": {"100 °C": 12.0, "200 °C": 14.0, "300 °C": 15.0, "400 °C": 16.0}, "share_of_the_network's_resistance_in_r²SCAN": {"100 °C": "11%", "400 °C": "26%"}}, {"step": "O moves into the vacancy", "top": "a saddle", "sites": ["In3Ga", "In3Zn"], "O_moves_Å": 2.08, "film's_change": {"furthest_move": "O by 2.08 Å", "move_over_0.5_Å": "8 O and 1 Zn", "bonds_broken": "4 In–O, 1 Ga–O and 2 Zn–O", "bonds_made": "3 In–O, 3 Ga–O and 3 Zn–O"}, "moving_O's_metals": "In at 2.01 Å (5 O), In at 2.02 Å (5 O)", "atoms_within_3.5_Å_of_the_moving_O_xyz": "O 0.00 0.00 0.00; In 1.24 -1.54 0.36; In 0.57 1.80 0.74; Ga -1.93 -1.28 1.16; O -0.99 -2.41 0.00; O -1.66 2.14 0.65; Ga -1.35 -1.76 -1.76; In 0.18 0.60 -2.78; O 0.23 -1.59 -2.57; O -1.92 -0.10 -2.35; O 2.21 0.03 -2.31; O -2.03 0.01 2.52; O 2.77 1.62 0.52; O 1.12 1.48 2.77; O -3.28 -0.77 0.06; O -0.63 2.64 -2.21", "imaginary_wavenumber_cm⁻¹": 132, "over_the_lowest_site_eV": {"r²SCAN": 1.93, "HSE06": 1.93, "DD-PBE0": 1.92, "HISS": 1.9, "HSE06, relaxed": 1.94}, "prefactor_from_r²SCAN's_lowest_site_THz": {"100 °C": 15.0, "200 °C": 19.0, "300 °C": 22.0, "400 °C": 23.0}, "share_of_the_network's_resistance_in_r²SCAN": {"100 °C": "7%", "400 °C": "24%"}}], "long-range_barrier_eV": {"r²SCAN": 1.77, "HSE06": 1.73, "DD-PBE0": 1.73, "HISS": 1.8, "HSE06, relaxed": 1.74}, "its_range_across_methods": {"eV": 0.07, "percent_of_their_mean": 4}, "that_barrier_plus_the_lowest_site's_formation_energy_eV": {"r²SCAN": 2.78, "HSE06": 2.69, "DD-PBE0": 3.39, "HISS": 3.64, "HSE06, relaxed": 2.73}, "plainly_relaxed_vacancies_over_the_lowest_site_in_r²SCAN_eV": {"least": 0.31, "median": 1.94}, "level_(+2/0)_between_the_lowest_forms,_from_the_conduction_edge_eV": {"r²SCAN": 0.69, "HSE06": 0.65, "DD-PBE0": 0.33, "HISS": 0.45, "HSE06, relaxed": 0.63}, "diffusivity": {"100 °C": {"log10_of_D_in_cm²/s": {"r²SCAN": -25.9, "HSE06": -25.7, "DD-PBE0": -25.7, "HISS": -25.9, "HSE06, relaxed": -25.7}, "range_in_decades": 0.3, "log10_of_D_at_the_edge": "the same"}, "200 °C": {"log10_of_D_in_cm²/s": {"r²SCAN": -20.8, "HSE06": -20.6, "DD-PBE0": -20.6, "HISS": -20.6, "HSE06, relaxed": -20.7}, "range_in_decades": 0.2, "log10_of_D_at_the_edge": "the same"}, "300 °C": {"log10_of_D_in_cm²/s": {"r²SCAN": -17.5, "HSE06": -17.3, "DD-PBE0": -17.3, "HISS": -17.1, "HSE06, relaxed": -17.4}, "range_in_decades": 0.4, "log10_of_D_at_the_edge": "the same"}, "400 °C": {"log10_of_D_in_cm²/s": {"r²SCAN": -15.2, "HSE06": -15.0, "DD-PBE0": -15.0, "HISS": -14.8, "HSE06, relaxed": -15.0}, "range_in_decades": 0.4, "log10_of_D_at_the_edge": "the same"}}, "Arrhenius_fit_of_D": {"activation_energy_eV": {"r²SCAN": 1.79, "HSE06": 1.77, "DD-PBE0": 1.77, "HISS": 1.85, "HSE06, relaxed": 1.77}, "log10_of_D0_in_cm²/s": {"r²SCAN": -1.8, "HSE06": -1.7, "DD-PBE0": -1.8, "HISS": -0.8, "HSE06, relaxed": -1.8}}, "notes": ["The defect was undone at 25 minima of charge +2, and gains of up to 0.50 eV were added back at 57 of all 545. Without that, r²SCAN's barrier in the search would be 1.93 eV and not 1.77.", "In r²SCAN the level rests on a shallow neutral vacancy, whose electrons the band would probably take in a larger cell."], "run_times": ["rough r²SCAN relaxations of a search, in our DFT code, 126 runs (162 atoms): 7 to 40 s each on one H200.", "rough r²SCAN searches for saddles, from guesses or nudged elastic bands, with their descents, in our DFT code, 210 runs (161 atoms): 36 to 161 s each on one H200.", "rough r²SCAN nudged elastic bands with twice the images, and their saddles and descents, in our DFT code, 2 runs (161 atoms): 47 to 59 s each on one H200.", "r²SCAN relaxation and single point, in our DFT code, 7 runs (161 atoms): 15 to 24 s each on one H200.", "single points in HSE06, DD-PBE0, HISS, with the search for lower states, in our DFT code, 14 runs (161 atoms): 35 to 71 s each on one H200.", "HSE06 relaxation and single point, in our DFT code, 7 runs (161 atoms): 19 to 34 s each on one H200.", "the whole cell's rough r²SCAN force constants, by finite differences, in our DFT code, 14 runs (161 atoms): 108 to 180 s each on one H200.", "r²SCAN saddle search and single point, in our DFT code, 7 runs (161 atoms): 13 to 21 s each on one H200.", "HSE06 saddle search and single point, in our DFT code, 7 runs (161 atoms): 24 to 36 s each on one H200.", "the molecule O₂ in each method, in our DFT code (2 atoms): 46 s on one H200.", "r²SCAN saddle search and single point, in our DFT code (161 atoms): 314 s on 8 vCPUs (Intel Xeon).", "single points in HSE06, DD-PBE0, HISS, with the search for lower states, in our DFT code (161 atoms): 41 s on one H100.", "HSE06 saddle search and single point, in our DFT code (161 atoms): 29 s on one H100.", "the whole cell's rough r²SCAN force constants, by finite differences, in our DFT code (161 atoms): 117 s on one H100."]}